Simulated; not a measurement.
{"series": "Thermal ALD on PtSi(011) with SiH2I2", "what_changes": "the metal's precursor", "about": "These values are gathered from the members' own records, and the series may have further members that aren't given here. A pair of members is compared in the methods that have both. The methods disagree on it if two put it in opposite orders, each by more than any stated margin, and it's otherwise too close to tell if one is within that margin. Signs are counted likewise. A percentage is null where the mean size is within the margin. Agreement between methods doesn't show that they're right.", "quantities": [{"quantity": "the lowest temperature at which the film grows, limited or not, in K", "methods_and_checks": ["Our own mean-field simulations of thermal ALD on one face of the film, every 25 °C from 50 to 650 °C, with rate constants from plane-wave DFT: rev-vdW-DF2's structures and vibrations, and each functional's single points. Doses are 10 Pa of the precursor for 2 s and 100 Pa of each co-reactant for 10 s. optB88-vdW is close kin to rev-vdW-DF2, and RPBE has no dispersion, which can give a molecule a false barrier to landing. The model has only the film's own surface and buries free carbon only where a quantity says so, so it can miss the decomposition that ends a real window. It assumes that by-products never return, so that an uphill cycle can run, that a dose of Si or B limits itself, and that just one layer of a compound film can react in a cycle, and mixes freely. It also assumes that H and a co-reactant's own species don't crowd the precursor's, though in DFT's layers they do. Many windows rest on that, so a note gives rev-vdW-DF2's value with shared crowding where it differs. Each cycle has its own list of steps, whose choice can change a carbon-bearing precursor's growth hundreds of times, and decide whether there is any. A full layer can jam, since a step's products need their whole size in it, which can give a false lack of growth. Growth can be very sensitive to those sizes: making one residue 7% smaller cut one cycle's a hundredfold, and giving fragments that differ only in H their own sizes, in place of one, moved some onsets by over 200 K, in several functionals alike. Growth counts as the film's where it's near its composition, the precursor doesn't go on depositing with its residues, and no one foreign solid stays favoured, with over one atom a nm² of its foreign elements on the face, through all the doses (in unlimited growth, the precursor's) of the last cycle, or of most of the last ones where they swing. One usually is after some dose, so a real film may be impure. Growth doesn't count as self-limited where a longer dose of the precursor, or of a co-reactant with Al or Zn, was found to raise the deposit steeply, to several layers. All four functionals put every checked deposition from a halide, a carbonyl or RuO4 too far uphill, by about half of its enthalpy's mean size, so a lack of growth, or etching, may be false even where they agree. This model missed our pass mark against published processes (70% of each outcome right, and temperatures within 50 K, better than guessing their median and 75% in order). So did an earlier version, whose cases guided its changes. It ran at its own doses, on flat faces, and is fitted to no case, but wasn't built blind to any. Growth counted, self-limited or not, at any temperature that the paper tried, unless one foreign solid stayed favoured. The figures are rev-vdW-DF2's. Its new cases are too few for a pass. Of 6 processes that grew the metal, it grew it in 3, but all of those are just old cases with one more dose. In 6 that grew an oxide or a nitride, it grew no metal, but nothing else either. For 7 precursors, its temperatures of decomposition were a mean 219 K from the published ones (42% of the absolute temperature; +162 K with its sign), or 120 K (23%; +40 K) if their carbon can become graphite, against 85 K for guessing their median. Many of the published ones are only upper bounds, and one is disputed. On the old cases, which are no test of the changes, it grew the metal in 19 of the 24 that did (RPBE in 4, and rev-vdW-DF2 in 2 if every adsorbate crowds every other), and wrongly in 3 of the 11 that didn't. It was off by 78 K (16%; +58 K) in 18 lowest reported temperatures of growth, against 47 K for guessing, and by 267 K (50%; +255 K) in 8 of decomposition, or 126 K (24%; +37 K) with graphite, against 86 K. Temperatures outside 50 to 650 °C count as those ends, and without graphite 9 of the 15 precursors didn't decompose below 650 °C. Most of the processes that grew the metal burn the ligands of Ru, Rh or Ir, and none confirms the model's growth from a chloride, or of a silicide or an aluminide. The model also missed our pass mark on published processes for Co, Cu, Ni, Pt, W and four nitrides, with no silicide or aluminide among them. They were listed beforehand, but the model was then changed after runs on closely related cycles, and a few weren't calculated. In rev-vdW-DF2 it grew the metal in 13 of 15 that did (7 if every adsorbate crowds every other, and 4 in RPBE), though two of those were only a Cu precursor's own decomposition. The count stayed at 13 until more of nitrogen's steps were added, which made it 14, but that came after these results had been seen, so the gain is no test. It grew the metal in just 2 of 12 more that had been set aside as poorer tests. It grew a conducting nitride in 2 of 10 that did, and only from 450 °C. Of 28 that gave an oxide, another nitride or nothing, it wrongly grew the conductor in 11 (4 with that crowding), and nothing in 14. With O₂ or O₃ as the only co-reactant, all 12 processes of Co, Cu, Ni and W really gave oxides, but it gave the metal in 7. It was off by a mean 122 K (23% of the absolute temperature; +89 K with its sign) in 11 lowest reported temperatures of growth, most of all on the nitrides, against 79 K for guessing their median. In 11 temperatures of decomposition, many only bounds and none on Cu or Ni, it was off by 264 K (51%; +264 K), or 135 K (26%; +84 K) with graphite, against 66 K. Those figures count as 650 °C the 2 that didn't grow below that, and the 7 that didn't decompose (1 with graphite)."], "members": [{"member": "Pt(CH2CHCH2)2", "note": "None up to 923 K in rev-vdW-DF2, r²SCAN+rVV10, optB88-vdW and RPBE. With shared crowding, 823 K. How much of it would form wasn't calculated. Any metal from the precursor by itself grows at this compound face's rates, though it would soon cover the face, so such growth may be false. The precursor's carbon has no sink in the model's main runs, so any that stays shuts the face, and limits the growth by assumption. A lack of deposition by the precursor alone, or a window's upper end, is therefore no sign that it's stable. In the other limit, if its carbon can also become graphite with no barrier, which may be too easy, the precursor alone first goes on depositing at 450 °C in rev-vdW-DF2. Only bare C atoms and chains become graphite, so any other fragments can jam the face, and delay that by over 100 K. "}, {"member": "Pt(CH3)2(CO)2", "note": "None up to 923 K in rev-vdW-DF2, r²SCAN+rVV10, optB88-vdW and RPBE. Any metal from the precursor by itself grows at this compound face's rates, though it would soon cover the face, so such growth may be false. The precursor's carbon has no sink in the model's main runs, so any that stays shuts the face, and limits the growth by assumption. A lack of deposition by the precursor alone, or a window's upper end, is therefore no sign that it's stable. In the other limit, if its carbon can also become graphite with no barrier, which may be too easy, the precursor alone first goes on depositing at 275 °C in rev-vdW-DF2. Only bare C atoms and chains become graphite, so any other fragments can jam the face, and delay that by over 100 K. Near or below the simulated amounts of Pt*, DFT's layers rebuild the face or react, so their saturation is unsure, and a real face may go on reacting."}, {"member": "Pt(CH3)2(cod)", "note": "None up to 923 K in rev-vdW-DF2, r²SCAN+rVV10, optB88-vdW and RPBE. The cycles already deposit from 848 K in rev-vdW-DF2 (solid C), 848 K in optB88-vdW (solid C) and 848 K in RPBE (solid C), and only the favouring of that solid keeps this from counting. How much of it would form wasn't calculated. Any metal from the precursor by itself grows at this compound face's rates, though it would soon cover the face, so such growth may be false. The precursor's carbon has no sink in the model's main runs, so any that stays shuts the face, and limits the growth by assumption. A lack of deposition by the precursor alone, or a window's upper end, is therefore no sign that it's stable. In the other limit, if its carbon can also become graphite with no barrier, which may be too easy, the precursor alone first goes on depositing at 550 °C in rev-vdW-DF2. Only bare C atoms and chains become graphite, so any other fragments can jam the face, and delay that by over 100 K. Near or below the simulated amounts of Si*, DFT's layers rebuild the face or react, so their saturation is unsure, and a real face may go on reacting."}, {"member": "Pt(CH3)3Cp", "note": "None up to 923 K in rev-vdW-DF2, r²SCAN+rVV10, optB88-vdW and RPBE. The cycles already deposit from 673 K in rev-vdW-DF2 (solid C) and 673 K in optB88-vdW (solid C), and only the favouring of that solid keeps this from counting. How much of it would form wasn't calculated. The precursor's carbon has no sink in the model's main runs, so any that stays shuts the face, and limits the growth by assumption. A lack of deposition by the precursor alone, or a window's upper end, is therefore no sign that it's stable. In the other limit, if its carbon can also become graphite with no barrier, which may be too easy, the precursor alone first goes on depositing at 650 °C in rev-vdW-DF2. Only bare C atoms and chains become graphite, so any other fragments can jam the face, and delay that by over 100 K. "}, {"member": "Pt(MeCp)(CH3)3", "note": "None up to 923 K in rev-vdW-DF2, r²SCAN+rVV10, optB88-vdW and RPBE. How much of it would form wasn't calculated. Any metal from the precursor by itself grows at this compound face's rates, though it would soon cover the face, so such growth may be false. The precursor's carbon has no sink in the model's main runs, so any that stays shuts the face, and limits the growth by assumption. A lack of deposition by the precursor alone, or a window's upper end, is therefore no sign that it's stable. In the other limit, if its carbon can also become graphite with no barrier, which may be too easy, the precursor alone still stops up to 650 °C in rev-vdW-DF2. Other residues, or fragments that don't reach bare C, can still shut the face, so that is no sign of stability either. Near or below the simulated amounts of Si*, DFT's layers rebuild the face or react, so their saturation is unsure, and a real face may go on reacting."}, {"member": "Pt(PF3)4", "note": "None up to 923 K in RPBE. With shared crowding, none. How much of it would form wasn't calculated. Any metal from the precursor by itself grows at this compound face's rates, though it would soon cover the face, so such growth may be false. Growth counts as self-limited at 525 to 650 °C in rev-vdW-DF2; 500 to 650 °C in r²SCAN+rVV10; 375 to 650 °C in optB88-vdW, though it's unlimited at a lower temperature. Only thresholds tell the two apart, so it may still rise in step with the dose. Near or below the simulated amounts of Pt*, DFT's layers rebuild the face or react, so their saturation is unsure, and a real face may go on reacting.", "rev-vdW-DF2": 698.0, "r²SCAN+rVV10": 848.0, "optB88-vdW": 798.0}, {"member": "Pt(acac)2", "note": "None up to 923 K in rev-vdW-DF2, r²SCAN+rVV10, optB88-vdW and RPBE. The precursor's carbon has no sink in the model's main runs, so any that stays shuts the face, and limits the growth by assumption. A lack of deposition by the precursor alone, or a window's upper end, is therefore no sign that it's stable. In the other limit, if its carbon can also become graphite with no barrier, which may be too easy, the precursor alone still stops up to 650 °C in rev-vdW-DF2. Other residues, or fragments that don't reach bare C, can still shut the face, so that is no sign of stability either. Near or below the simulated amounts of O* and Si*, DFT's layers rebuild the face or react, so their saturation is unsure, and a real face may go on reacting."}, {"member": "PtCl2(CO)2", "note": "None up to 923 K in RPBE. With shared crowding, 923 K. At 475 °C in rev-vdW-DF2; 525 °C in r²SCAN+rVV10; 500 °C in optB88-vdW the deposit's ratio of Si to Pt is over an eighth off 1, so some or all of it is another silicide or the metal, though it counts as PtSi. Any metal from the precursor by itself grows at this compound face's rates, though it would soon cover the face, so such growth may be false. The precursor's carbon has no sink in the model's main runs, so any that stays shuts the face, and limits the growth by assumption. A lack of deposition by the precursor alone, or a window's upper end, is therefore no sign that it's stable. In the other limit, if its carbon can also become graphite with no barrier, which may be too easy, the precursor alone first goes on depositing at 450 °C in rev-vdW-DF2. Only bare C atoms and chains become graphite, so any other fragments can jam the face, and delay that by over 100 K. Near or below the simulated amounts of Pt*, DFT's layers rebuild the face or react, so their saturation is unsure, and a real face may go on reacting.", "r²SCAN+rVV10": 798.0, "optB88-vdW": 773.0}, {"member": "PtF6", "note": "None up to 923 K in RPBE. With shared crowding, none. PtF4 or PtF5 leaves as fast as its vapour pressure in the model allows at 50 to 75 °C in rev-vdW-DF2; 150 to 175 °C in r²SCAN+rVV10; 125 °C in optB88-vdW. That rate is an upper bound, and the pressure can be several powers of ten off, so any etching, onset or end of growth there is unsure. Near or below the simulated amounts of Pt* and F*, DFT's layers rebuild the face or react, so their saturation is unsure, and a real face may go on reacting.", "rev-vdW-DF2": 773.0, "r²SCAN+rVV10": 848.0, "optB88-vdW": 773.0}]}, {"quantity": "the lowest temperature at which the precursor by itself goes on depositing its metal, or a carbide, nitride, oxide or phosphide of it, in K", "methods_and_checks": ["Our own mean-field simulations of thermal ALD on one face of the film, every 25 °C from 50 to 650 °C, with rate constants from plane-wave DFT: rev-vdW-DF2's structures and vibrations, and each functional's single points. Doses are 10 Pa of the precursor for 2 s and 100 Pa of each co-reactant for 10 s. optB88-vdW is close kin to rev-vdW-DF2, and RPBE has no dispersion, which can give a molecule a false barrier to landing. The model has only the film's own surface and buries free carbon only where a quantity says so, so it can miss the decomposition that ends a real window. It assumes that by-products never return, so that an uphill cycle can run, that a dose of Si or B limits itself, and that just one layer of a compound film can react in a cycle, and mixes freely. It also assumes that H and a co-reactant's own species don't crowd the precursor's, though in DFT's layers they do. Many windows rest on that, so a note gives rev-vdW-DF2's value with shared crowding where it differs. Each cycle has its own list of steps, whose choice can change a carbon-bearing precursor's growth hundreds of times, and decide whether there is any. A full layer can jam, since a step's products need their whole size in it, which can give a false lack of growth. Growth can be very sensitive to those sizes: making one residue 7% smaller cut one cycle's a hundredfold, and giving fragments that differ only in H their own sizes, in place of one, moved some onsets by over 200 K, in several functionals alike. Growth counts as the film's where it's near its composition, the precursor doesn't go on depositing with its residues, and no one foreign solid stays favoured, with over one atom a nm² of its foreign elements on the face, through all the doses (in unlimited growth, the precursor's) of the last cycle, or of most of the last ones where they swing. One usually is after some dose, so a real film may be impure. Growth doesn't count as self-limited where a longer dose of the precursor, or of a co-reactant with Al or Zn, was found to raise the deposit steeply, to several layers. All four functionals put every checked deposition from a halide, a carbonyl or RuO4 too far uphill, by about half of its enthalpy's mean size, so a lack of growth, or etching, may be false even where they agree. This model missed our pass mark against published processes (70% of each outcome right, and temperatures within 50 K, better than guessing their median and 75% in order). So did an earlier version, whose cases guided its changes. It ran at its own doses, on flat faces, and is fitted to no case, but wasn't built blind to any. Growth counted, self-limited or not, at any temperature that the paper tried, unless one foreign solid stayed favoured. The figures are rev-vdW-DF2's. Its new cases are too few for a pass. Of 6 processes that grew the metal, it grew it in 3, but all of those are just old cases with one more dose. In 6 that grew an oxide or a nitride, it grew no metal, but nothing else either. For 7 precursors, its temperatures of decomposition were a mean 219 K from the published ones (42% of the absolute temperature; +162 K with its sign), or 120 K (23%; +40 K) if their carbon can become graphite, against 85 K for guessing their median. Many of the published ones are only upper bounds, and one is disputed. On the old cases, which are no test of the changes, it grew the metal in 19 of the 24 that did (RPBE in 4, and rev-vdW-DF2 in 2 if every adsorbate crowds every other), and wrongly in 3 of the 11 that didn't. It was off by 78 K (16%; +58 K) in 18 lowest reported temperatures of growth, against 47 K for guessing, and by 267 K (50%; +255 K) in 8 of decomposition, or 126 K (24%; +37 K) with graphite, against 86 K. Temperatures outside 50 to 650 °C count as those ends, and without graphite 9 of the 15 precursors didn't decompose below 650 °C. Most of the processes that grew the metal burn the ligands of Ru, Rh or Ir, and none confirms the model's growth from a chloride, or of a silicide or an aluminide. The model also missed our pass mark on published processes for Co, Cu, Ni, Pt, W and four nitrides, with no silicide or aluminide among them. They were listed beforehand, but the model was then changed after runs on closely related cycles, and a few weren't calculated. In rev-vdW-DF2 it grew the metal in 13 of 15 that did (7 if every adsorbate crowds every other, and 4 in RPBE), though two of those were only a Cu precursor's own decomposition. The count stayed at 13 until more of nitrogen's steps were added, which made it 14, but that came after these results had been seen, so the gain is no test. It grew the metal in just 2 of 12 more that had been set aside as poorer tests. It grew a conducting nitride in 2 of 10 that did, and only from 450 °C. Of 28 that gave an oxide, another nitride or nothing, it wrongly grew the conductor in 11 (4 with that crowding), and nothing in 14. With O₂ or O₃ as the only co-reactant, all 12 processes of Co, Cu, Ni and W really gave oxides, but it gave the metal in 7. It was off by a mean 122 K (23% of the absolute temperature; +89 K with its sign) in 11 lowest reported temperatures of growth, most of all on the nitrides, against 79 K for guessing their median. In 11 temperatures of decomposition, many only bounds and none on Cu or Ni, it was off by 264 K (51%; +264 K), or 135 K (26%; +84 K) with graphite, against 66 K. Those figures count as 650 °C the 2 that didn't grow below that, and the 7 that didn't decompose (1 with graphite)."], "members": [{"member": "Pt(CH2CHCH2)2", "note": "With shared crowding, 848 K. Any metal from the precursor by itself grows at this compound face's rates, though it would soon cover the face, so such growth may be false. The precursor's carbon has no sink in the model's main runs, so any that stays shuts the face, and limits the growth by assumption. A lack of deposition by the precursor alone, or a window's upper end, is therefore no sign that it's stable. In the other limit, if its carbon can also become graphite with no barrier, which may be too easy, the precursor alone first goes on depositing at 450 °C in rev-vdW-DF2. Only bare C atoms and chains become graphite, so any other fragments can jam the face, and delay that by over 100 K.", "RPBE": 773.0}, {"member": "Pt(CH3)2(CO)2", "note": "Any metal from the precursor by itself grows at this compound face's rates, though it would soon cover the face, so such growth may be false. The precursor's carbon has no sink in the model's main runs, so any that stays shuts the face, and limits the growth by assumption. A lack of deposition by the precursor alone, or a window's upper end, is therefore no sign that it's stable. In the other limit, if its carbon can also become graphite with no barrier, which may be too easy, the precursor alone first goes on depositing at 275 °C in rev-vdW-DF2. Only bare C atoms and chains become graphite, so any other fragments can jam the face, and delay that by over 100 K. Near or below the simulated amounts of Pt*, DFT's layers rebuild the face or react, so their saturation is unsure, and a real face may go on reacting.", "rev-vdW-DF2": 548.0, "r²SCAN+rVV10": 548.0, "optB88-vdW": 548.0, "RPBE": 623.0}, {"member": "Pt(CH3)2(cod)", "note": "No temperature can be given in rev-vdW-DF2 and r²SCAN+rVV10. Any metal from the precursor by itself grows at this compound face's rates, though it would soon cover the face, so such growth may be false. The precursor's carbon has no sink in the model's main runs, so any that stays shuts the face, and limits the growth by assumption. A lack of deposition by the precursor alone, or a window's upper end, is therefore no sign that it's stable. In the other limit, if its carbon can also become graphite with no barrier, which may be too easy, the precursor alone first goes on depositing at 550 °C in rev-vdW-DF2. Only bare C atoms and chains become graphite, so any other fragments can jam the face, and delay that by over 100 K.", "optB88-vdW": 923.0, "RPBE": 873.0}, {"member": "Pt(CH3)3Cp", "note": "No temperature can be given in rev-vdW-DF2, r²SCAN+rVV10, optB88-vdW and RPBE. The precursor's carbon has no sink in the model's main runs, so any that stays shuts the face, and limits the growth by assumption. A lack of deposition by the precursor alone, or a window's upper end, is therefore no sign that it's stable. In the other limit, if its carbon can also become graphite with no barrier, which may be too easy, the precursor alone first goes on depositing at 650 °C in rev-vdW-DF2. Only bare C atoms and chains become graphite, so any other fragments can jam the face, and delay that by over 100 K."}, {"member": "Pt(MeCp)(CH3)3", "note": "No temperature can be given in rev-vdW-DF2, r²SCAN+rVV10 and RPBE. Any metal from the precursor by itself grows at this compound face's rates, though it would soon cover the face, so such growth may be false. The precursor's carbon has no sink in the model's main runs, so any that stays shuts the face, and limits the growth by assumption. A lack of deposition by the precursor alone, or a window's upper end, is therefore no sign that it's stable. In the other limit, if its carbon can also become graphite with no barrier, which may be too easy, the precursor alone still stops up to 650 °C in rev-vdW-DF2. Other residues, or fragments that don't reach bare C, can still shut the face, so that is no sign of stability either."}, {"member": "Pt(PF3)4", "note": "None up to 923 K in RPBE. With shared crowding, none. Any metal from the precursor by itself grows at this compound face's rates, though it would soon cover the face, so such growth may be false. Near or below the simulated amounts of Pt*, DFT's layers rebuild the face or react, so their saturation is unsure, and a real face may go on reacting.", "rev-vdW-DF2": 523.0, "r²SCAN+rVV10": 598.0, "optB88-vdW": 498.0}, {"member": "Pt(acac)2", "note": "No temperature can be given in rev-vdW-DF2, r²SCAN+rVV10, optB88-vdW and RPBE. The precursor's carbon has no sink in the model's main runs, so any that stays shuts the face, and limits the growth by assumption. A lack of deposition by the precursor alone, or a window's upper end, is therefore no sign that it's stable. In the other limit, if its carbon can also become graphite with no barrier, which may be too easy, the precursor alone still stops up to 650 °C in rev-vdW-DF2. Other residues, or fragments that don't reach bare C, can still shut the face, so that is no sign of stability either. Near or below the simulated amounts of O*, DFT's layers rebuild the face or react, so their saturation is unsure, and a real face may go on reacting."}, {"member": "PtCl2(CO)2", "note": "Any metal from the precursor by itself grows at this compound face's rates, though it would soon cover the face, so such growth may be false. The precursor's carbon has no sink in the model's main runs, so any that stays shuts the face, and limits the growth by assumption. A lack of deposition by the precursor alone, or a window's upper end, is therefore no sign that it's stable. In the other limit, if its carbon can also become graphite with no barrier, which may be too easy, the precursor alone first goes on depositing at 450 °C in rev-vdW-DF2. Only bare C atoms and chains become graphite, so any other fragments can jam the face, and delay that by over 100 K. Near or below the simulated amounts of Pt*, DFT's layers rebuild the face or react, so their saturation is unsure, and a real face may go on reacting.", "r²SCAN+rVV10": 798.0, "RPBE": 773.0}, {"member": "PtF6", "note": "None up to 923 K in rev-vdW-DF2, r²SCAN+rVV10, optB88-vdW and RPBE. PtF4 or PtF5 leaves as fast as its vapour pressure in the model allows at 50 to 75 °C in rev-vdW-DF2; 175 °C in r²SCAN+rVV10; 125 °C in optB88-vdW. That rate is an upper bound, and the pressure can be several powers of ten off, so any etching, onset or end of growth there is unsure. Near or below the simulated amounts of Pt* and F*, DFT's layers rebuild the face or react, so their saturation is unsure, and a real face may go on reacting."}]}, {"quantity": "the lowest temperature at which one dose of the precursor by itself leaves a C atom a nm² in broken ligands, in K", "methods_and_checks": ["Our own mean-field simulations of thermal ALD on one face of the film, every 25 °C from 50 to 650 °C, with rate constants from plane-wave DFT: rev-vdW-DF2's structures and vibrations, and each functional's single points. Doses are 10 Pa of the precursor for 2 s and 100 Pa of each co-reactant for 10 s. optB88-vdW is close kin to rev-vdW-DF2, and RPBE has no dispersion, which can give a molecule a false barrier to landing. The model has only the film's own surface and buries free carbon only where a quantity says so, so it can miss the decomposition that ends a real window. It assumes that by-products never return, so that an uphill cycle can run, that a dose of Si or B limits itself, and that just one layer of a compound film can react in a cycle, and mixes freely. It also assumes that H and a co-reactant's own species don't crowd the precursor's, though in DFT's layers they do. Many windows rest on that, so a note gives rev-vdW-DF2's value with shared crowding where it differs. Each cycle has its own list of steps, whose choice can change a carbon-bearing precursor's growth hundreds of times, and decide whether there is any. A full layer can jam, since a step's products need their whole size in it, which can give a false lack of growth. Growth can be very sensitive to those sizes: making one residue 7% smaller cut one cycle's a hundredfold, and giving fragments that differ only in H their own sizes, in place of one, moved some onsets by over 200 K, in several functionals alike. Growth counts as the film's where it's near its composition, the precursor doesn't go on depositing with its residues, and no one foreign solid stays favoured, with over one atom a nm² of its foreign elements on the face, through all the doses (in unlimited growth, the precursor's) of the last cycle, or of most of the last ones where they swing. One usually is after some dose, so a real film may be impure. Growth doesn't count as self-limited where a longer dose of the precursor, or of a co-reactant with Al or Zn, was found to raise the deposit steeply, to several layers. All four functionals put every checked deposition from a halide, a carbonyl or RuO4 too far uphill, by about half of its enthalpy's mean size, so a lack of growth, or etching, may be false even where they agree. This model missed our pass mark against published processes (70% of each outcome right, and temperatures within 50 K, better than guessing their median and 75% in order). So did an earlier version, whose cases guided its changes. It ran at its own doses, on flat faces, and is fitted to no case, but wasn't built blind to any. Growth counted, self-limited or not, at any temperature that the paper tried, unless one foreign solid stayed favoured. The figures are rev-vdW-DF2's. Its new cases are too few for a pass. Of 6 processes that grew the metal, it grew it in 3, but all of those are just old cases with one more dose. In 6 that grew an oxide or a nitride, it grew no metal, but nothing else either. For 7 precursors, its temperatures of decomposition were a mean 219 K from the published ones (42% of the absolute temperature; +162 K with its sign), or 120 K (23%; +40 K) if their carbon can become graphite, against 85 K for guessing their median. Many of the published ones are only upper bounds, and one is disputed. On the old cases, which are no test of the changes, it grew the metal in 19 of the 24 that did (RPBE in 4, and rev-vdW-DF2 in 2 if every adsorbate crowds every other), and wrongly in 3 of the 11 that didn't. It was off by 78 K (16%; +58 K) in 18 lowest reported temperatures of growth, against 47 K for guessing, and by 267 K (50%; +255 K) in 8 of decomposition, or 126 K (24%; +37 K) with graphite, against 86 K. Temperatures outside 50 to 650 °C count as those ends, and without graphite 9 of the 15 precursors didn't decompose below 650 °C. Most of the processes that grew the metal burn the ligands of Ru, Rh or Ir, and none confirms the model's growth from a chloride, or of a silicide or an aluminide. The model also missed our pass mark on published processes for Co, Cu, Ni, Pt, W and four nitrides, with no silicide or aluminide among them. They were listed beforehand, but the model was then changed after runs on closely related cycles, and a few weren't calculated. In rev-vdW-DF2 it grew the metal in 13 of 15 that did (7 if every adsorbate crowds every other, and 4 in RPBE), though two of those were only a Cu precursor's own decomposition. The count stayed at 13 until more of nitrogen's steps were added, which made it 14, but that came after these results had been seen, so the gain is no test. It grew the metal in just 2 of 12 more that had been set aside as poorer tests. It grew a conducting nitride in 2 of 10 that did, and only from 450 °C. Of 28 that gave an oxide, another nitride or nothing, it wrongly grew the conductor in 11 (4 with that crowding), and nothing in 14. With O₂ or O₃ as the only co-reactant, all 12 processes of Co, Cu, Ni and W really gave oxides, but it gave the metal in 7. It was off by a mean 122 K (23% of the absolute temperature; +89 K with its sign) in 11 lowest reported temperatures of growth, most of all on the nitrides, against 79 K for guessing their median. In 11 temperatures of decomposition, many only bounds and none on Cu or Ni, it was off by 264 K (51%; +264 K), or 135 K (26%; +84 K) with graphite, against 66 K. Those figures count as 650 °C the 2 that didn't grow below that, and the 7 that didn't decompose (1 with graphite)."], "members": [{"member": "Pt(CH2CHCH2)2", "note": "Perhaps lower in rev-vdW-DF2, r²SCAN+rVV10, optB88-vdW and RPBE. With shared crowding, 373 K. Any metal from the precursor by itself grows at this compound face's rates, though it would soon cover the face, so such growth may be false. The precursor's carbon has no sink in the model's main runs, so any that stays shuts the face, and limits the growth by assumption. A lack of deposition by the precursor alone, or a window's upper end, is therefore no sign that it's stable. In the other limit, if its carbon can also become graphite with no barrier, which may be too easy, the precursor alone first goes on depositing at 450 °C in rev-vdW-DF2. Only bare C atoms and chains become graphite, so any other fragments can jam the face, and delay that by over 100 K.", "rev-vdW-DF2": 323.0, "r²SCAN+rVV10": 323.0, "optB88-vdW": 323.0, "RPBE": 323.0}, {"member": "Pt(CH3)2(CO)2", "note": "None up to 923 K in rev-vdW-DF2, r²SCAN+rVV10, optB88-vdW and RPBE. Any metal from the precursor by itself grows at this compound face's rates, though it would soon cover the face, so such growth may be false. The precursor's carbon has no sink in the model's main runs, so any that stays shuts the face, and limits the growth by assumption. A lack of deposition by the precursor alone, or a window's upper end, is therefore no sign that it's stable. In the other limit, if its carbon can also become graphite with no barrier, which may be too easy, the precursor alone first goes on depositing at 275 °C in rev-vdW-DF2. Only bare C atoms and chains become graphite, so any other fragments can jam the face, and delay that by over 100 K. Near or below the simulated amounts of Pt*, DFT's layers rebuild the face or react, so their saturation is unsure, and a real face may go on reacting."}, {"member": "Pt(CH3)2(cod)", "note": "Any metal from the precursor by itself grows at this compound face's rates, though it would soon cover the face, so such growth may be false. The precursor's carbon has no sink in the model's main runs, so any that stays shuts the face, and limits the growth by assumption. A lack of deposition by the precursor alone, or a window's upper end, is therefore no sign that it's stable. In the other limit, if its carbon can also become graphite with no barrier, which may be too easy, the precursor alone first goes on depositing at 550 °C in rev-vdW-DF2. Only bare C atoms and chains become graphite, so any other fragments can jam the face, and delay that by over 100 K.", "rev-vdW-DF2": 348.0, "r²SCAN+rVV10": 398.0, "optB88-vdW": 348.0, "RPBE": 548.0}, {"member": "Pt(CH3)3Cp", "note": "None up to 923 K in RPBE. Perhaps lower in optB88-vdW. With shared crowding, 448 K. The precursor's carbon has no sink in the model's main runs, so any that stays shuts the face, and limits the growth by assumption. A lack of deposition by the precursor alone, or a window's upper end, is therefore no sign that it's stable. In the other limit, if its carbon can also become graphite with no barrier, which may be too easy, the precursor alone first goes on depositing at 650 °C in rev-vdW-DF2. Only bare C atoms and chains become graphite, so any other fragments can jam the face, and delay that by over 100 K.", "rev-vdW-DF2": 398.0, "r²SCAN+rVV10": 348.0, "optB88-vdW": 323.0}, {"member": "Pt(MeCp)(CH3)3", "note": "None up to 923 K in RPBE. Perhaps lower in rev-vdW-DF2, r²SCAN+rVV10 and optB88-vdW. With shared crowding, 348 K. Any metal from the precursor by itself grows at this compound face's rates, though it would soon cover the face, so such growth may be false. The precursor's carbon has no sink in the model's main runs, so any that stays shuts the face, and limits the growth by assumption. A lack of deposition by the precursor alone, or a window's upper end, is therefore no sign that it's stable. In the other limit, if its carbon can also become graphite with no barrier, which may be too easy, the precursor alone still stops up to 650 °C in rev-vdW-DF2. Other residues, or fragments that don't reach bare C, can still shut the face, so that is no sign of stability either.", "rev-vdW-DF2": 323.0, "r²SCAN+rVV10": 323.0, "optB88-vdW": 323.0}, {"member": "Pt(acac)2", "note": "None up to 923 K in RPBE. Perhaps lower in rev-vdW-DF2, r²SCAN+rVV10 and optB88-vdW. The precursor's carbon has no sink in the model's main runs, so any that stays shuts the face, and limits the growth by assumption. A lack of deposition by the precursor alone, or a window's upper end, is therefore no sign that it's stable. In the other limit, if its carbon can also become graphite with no barrier, which may be too easy, the precursor alone still stops up to 650 °C in rev-vdW-DF2. Other residues, or fragments that don't reach bare C, can still shut the face, so that is no sign of stability either. Near or below the simulated amounts of O*, DFT's layers rebuild the face or react, so their saturation is unsure, and a real face may go on reacting.", "rev-vdW-DF2": 323.0, "r²SCAN+rVV10": 323.0, "optB88-vdW": 323.0}, {"member": "PtCl2(CO)2", "note": "None up to 923 K in rev-vdW-DF2, r²SCAN+rVV10, optB88-vdW and RPBE. Any metal from the precursor by itself grows at this compound face's rates, though it would soon cover the face, so such growth may be false. The precursor's carbon has no sink in the model's main runs, so any that stays shuts the face, and limits the growth by assumption. A lack of deposition by the precursor alone, or a window's upper end, is therefore no sign that it's stable. In the other limit, if its carbon can also become graphite with no barrier, which may be too easy, the precursor alone first goes on depositing at 450 °C in rev-vdW-DF2. Only bare C atoms and chains become graphite, so any other fragments can jam the face, and delay that by over 100 K. Near or below the simulated amounts of Pt*, DFT's layers rebuild the face or react, so their saturation is unsure, and a real face may go on reacting."}], "agreement": {"margin": 25.0, "all methods but RPBE": {"on_each_member's_sign": {"agree": 5, "disagree": 0}, "on_each_pair's_order": {"agree": 0, "disagree": 1, "too_close_to_tell": 9}}, "all methods": {"on_each_member's_sign": {"agree": 5, "disagree": 0}, "on_each_pair's_order": {"agree": 0, "disagree": 1, "too_close_to_tell": 9}}, "r²SCAN+rVV10 against rev-vdW-DF2": {"on_each_member's_sign": {"agree": 5, "disagree": 0}, "on_each_pair's_order": {"agree": 0, "disagree": 1, "too_close_to_tell": 9}, "mean_difference": 0.0, "mean_absolute_difference_as_percent_of_the_mean_size": 5.8, "mean_absolute_difference_in_changes_between_members_as_percent_of_their_mean_size": 114.3}, "optB88-vdW against rev-vdW-DF2": {"on_each_member's_sign": {"agree": 5, "disagree": 0}, "on_each_pair's_order": {"agree": 0, "disagree": 0, "too_close_to_tell": 10}, "mean_difference": -15.0, "mean_absolute_difference_as_percent_of_the_mean_size": 4.4, "mean_absolute_difference_in_changes_between_members_as_percent_of_their_mean_size": 85.7}, "RPBE against rev-vdW-DF2": {"on_each_member's_sign": {"agree": 2, "disagree": 0}, "on_each_pair's_order": {"agree": 0, "disagree": 0, "too_close_to_tell": 1}, "mean_difference": 100.0, "mean_absolute_difference_as_percent_of_the_mean_size": 29.8, "mean_absolute_difference_in_changes_between_members_as_percent_of_their_mean_size": null}}}, {"quantity": "the lowest temperature at which the precursor by itself goes on depositing if its carbon can also become graphite with no barrier, in K", "methods_and_checks": ["Our own mean-field simulations of thermal ALD on one face of the film, every 25 °C from 50 to 650 °C, with rate constants from plane-wave DFT: rev-vdW-DF2's structures and vibrations, and each functional's single points. Doses are 10 Pa of the precursor for 2 s and 100 Pa of each co-reactant for 10 s. optB88-vdW is close kin to rev-vdW-DF2, and RPBE has no dispersion, which can give a molecule a false barrier to landing. The model has only the film's own surface and buries free carbon only where a quantity says so, so it can miss the decomposition that ends a real window. It assumes that by-products never return, so that an uphill cycle can run, that a dose of Si or B limits itself, and that just one layer of a compound film can react in a cycle, and mixes freely. It also assumes that H and a co-reactant's own species don't crowd the precursor's, though in DFT's layers they do. Many windows rest on that, so a note gives rev-vdW-DF2's value with shared crowding where it differs. Each cycle has its own list of steps, whose choice can change a carbon-bearing precursor's growth hundreds of times, and decide whether there is any. A full layer can jam, since a step's products need their whole size in it, which can give a false lack of growth. Growth can be very sensitive to those sizes: making one residue 7% smaller cut one cycle's a hundredfold, and giving fragments that differ only in H their own sizes, in place of one, moved some onsets by over 200 K, in several functionals alike. Growth counts as the film's where it's near its composition, the precursor doesn't go on depositing with its residues, and no one foreign solid stays favoured, with over one atom a nm² of its foreign elements on the face, through all the doses (in unlimited growth, the precursor's) of the last cycle, or of most of the last ones where they swing. One usually is after some dose, so a real film may be impure. Growth doesn't count as self-limited where a longer dose of the precursor, or of a co-reactant with Al or Zn, was found to raise the deposit steeply, to several layers. All four functionals put every checked deposition from a halide, a carbonyl or RuO4 too far uphill, by about half of its enthalpy's mean size, so a lack of growth, or etching, may be false even where they agree. This model missed our pass mark against published processes (70% of each outcome right, and temperatures within 50 K, better than guessing their median and 75% in order). So did an earlier version, whose cases guided its changes. It ran at its own doses, on flat faces, and is fitted to no case, but wasn't built blind to any. Growth counted, self-limited or not, at any temperature that the paper tried, unless one foreign solid stayed favoured. The figures are rev-vdW-DF2's. Its new cases are too few for a pass. Of 6 processes that grew the metal, it grew it in 3, but all of those are just old cases with one more dose. In 6 that grew an oxide or a nitride, it grew no metal, but nothing else either. For 7 precursors, its temperatures of decomposition were a mean 219 K from the published ones (42% of the absolute temperature; +162 K with its sign), or 120 K (23%; +40 K) if their carbon can become graphite, against 85 K for guessing their median. Many of the published ones are only upper bounds, and one is disputed. On the old cases, which are no test of the changes, it grew the metal in 19 of the 24 that did (RPBE in 4, and rev-vdW-DF2 in 2 if every adsorbate crowds every other), and wrongly in 3 of the 11 that didn't. It was off by 78 K (16%; +58 K) in 18 lowest reported temperatures of growth, against 47 K for guessing, and by 267 K (50%; +255 K) in 8 of decomposition, or 126 K (24%; +37 K) with graphite, against 86 K. Temperatures outside 50 to 650 °C count as those ends, and without graphite 9 of the 15 precursors didn't decompose below 650 °C. Most of the processes that grew the metal burn the ligands of Ru, Rh or Ir, and none confirms the model's growth from a chloride, or of a silicide or an aluminide. The model also missed our pass mark on published processes for Co, Cu, Ni, Pt, W and four nitrides, with no silicide or aluminide among them. They were listed beforehand, but the model was then changed after runs on closely related cycles, and a few weren't calculated. In rev-vdW-DF2 it grew the metal in 13 of 15 that did (7 if every adsorbate crowds every other, and 4 in RPBE), though two of those were only a Cu precursor's own decomposition. The count stayed at 13 until more of nitrogen's steps were added, which made it 14, but that came after these results had been seen, so the gain is no test. It grew the metal in just 2 of 12 more that had been set aside as poorer tests. It grew a conducting nitride in 2 of 10 that did, and only from 450 °C. Of 28 that gave an oxide, another nitride or nothing, it wrongly grew the conductor in 11 (4 with that crowding), and nothing in 14. With O₂ or O₃ as the only co-reactant, all 12 processes of Co, Cu, Ni and W really gave oxides, but it gave the metal in 7. It was off by a mean 122 K (23% of the absolute temperature; +89 K with its sign) in 11 lowest reported temperatures of growth, most of all on the nitrides, against 79 K for guessing their median. In 11 temperatures of decomposition, many only bounds and none on Cu or Ni, it was off by 264 K (51%; +264 K), or 135 K (26%; +84 K) with graphite, against 66 K. Those figures count as 650 °C the 2 that didn't grow below that, and the 7 that didn't decompose (1 with graphite)."], "members": [{"member": "Pt(CH2CHCH2)2", "note": "With shared crowding, 823 K. Any metal from the precursor by itself grows at this compound face's rates, though it would soon cover the face, so such growth may be false. The precursor's carbon has no sink in the model's main runs, so any that stays shuts the face, and limits the growth by assumption. A lack of deposition by the precursor alone, or a window's upper end, is therefore no sign that it's stable. In the other limit, if its carbon can also become graphite with no barrier, which may be too easy, the precursor alone first goes on depositing at 450 °C in rev-vdW-DF2. Only bare C atoms and chains become graphite, so any other fragments can jam the face, and delay that by over 100 K.", "RPBE": 773.0}, {"member": "Pt(CH3)2(CO)2", "note": "Any metal from the precursor by itself grows at this compound face's rates, though it would soon cover the face, so such growth may be false. The precursor's carbon has no sink in the model's main runs, so any that stays shuts the face, and limits the growth by assumption. A lack of deposition by the precursor alone, or a window's upper end, is therefore no sign that it's stable. In the other limit, if its carbon can also become graphite with no barrier, which may be too easy, the precursor alone first goes on depositing at 275 °C in rev-vdW-DF2. Only bare C atoms and chains become graphite, so any other fragments can jam the face, and delay that by over 100 K. Near or below the simulated amounts of Pt*, DFT's layers rebuild the face or react, so their saturation is unsure, and a real face may go on reacting.", "rev-vdW-DF2": 548.0, "r²SCAN+rVV10": 548.0, "optB88-vdW": 548.0, "RPBE": 623.0}, {"member": "Pt(CH3)2(cod)", "note": "With shared crowding, 923 K. Any metal from the precursor by itself grows at this compound face's rates, though it would soon cover the face, so such growth may be false. The precursor's carbon has no sink in the model's main runs, so any that stays shuts the face, and limits the growth by assumption. A lack of deposition by the precursor alone, or a window's upper end, is therefore no sign that it's stable. In the other limit, if its carbon can also become graphite with no barrier, which may be too easy, the precursor alone first goes on depositing at 550 °C in rev-vdW-DF2. Only bare C atoms and chains become graphite, so any other fragments can jam the face, and delay that by over 100 K.", "rev-vdW-DF2": 823.0, "r²SCAN+rVV10": 848.0, "optB88-vdW": 823.0, "RPBE": 873.0}, {"member": "Pt(CH3)3Cp", "note": "No temperature can be given in r²SCAN+rVV10 and RPBE. With shared crowding, none. The precursor's carbon has no sink in the model's main runs, so any that stays shuts the face, and limits the growth by assumption. A lack of deposition by the precursor alone, or a window's upper end, is therefore no sign that it's stable. In the other limit, if its carbon can also become graphite with no barrier, which may be too easy, the precursor alone first goes on depositing at 650 °C in rev-vdW-DF2. Only bare C atoms and chains become graphite, so any other fragments can jam the face, and delay that by over 100 K.", "rev-vdW-DF2": 923.0, "optB88-vdW": 923.0}, {"member": "Pt(MeCp)(CH3)3", "note": "No temperature can be given in rev-vdW-DF2, r²SCAN+rVV10 and RPBE. Any metal from the precursor by itself grows at this compound face's rates, though it would soon cover the face, so such growth may be false. The precursor's carbon has no sink in the model's main runs, so any that stays shuts the face, and limits the growth by assumption. A lack of deposition by the precursor alone, or a window's upper end, is therefore no sign that it's stable. In the other limit, if its carbon can also become graphite with no barrier, which may be too easy, the precursor alone still stops up to 650 °C in rev-vdW-DF2. Other residues, or fragments that don't reach bare C, can still shut the face, so that is no sign of stability either."}, {"member": "Pt(acac)2", "note": "No temperature can be given in rev-vdW-DF2, r²SCAN+rVV10, optB88-vdW and RPBE. The precursor's carbon has no sink in the model's main runs, so any that stays shuts the face, and limits the growth by assumption. A lack of deposition by the precursor alone, or a window's upper end, is therefore no sign that it's stable. In the other limit, if its carbon can also become graphite with no barrier, which may be too easy, the precursor alone still stops up to 650 °C in rev-vdW-DF2. Other residues, or fragments that don't reach bare C, can still shut the face, so that is no sign of stability either. Near or below the simulated amounts of O*, DFT's layers rebuild the face or react, so their saturation is unsure, and a real face may go on reacting."}, {"member": "PtCl2(CO)2", "note": "Any metal from the precursor by itself grows at this compound face's rates, though it would soon cover the face, so such growth may be false. The precursor's carbon has no sink in the model's main runs, so any that stays shuts the face, and limits the growth by assumption. A lack of deposition by the precursor alone, or a window's upper end, is therefore no sign that it's stable. In the other limit, if its carbon can also become graphite with no barrier, which may be too easy, the precursor alone first goes on depositing at 450 °C in rev-vdW-DF2. Only bare C atoms and chains become graphite, so any other fragments can jam the face, and delay that by over 100 K. Near or below the simulated amounts of Pt*, DFT's layers rebuild the face or react, so their saturation is unsure, and a real face may go on reacting.", "r²SCAN+rVV10": 798.0, "RPBE": 773.0}]}, {"quantity": "the width of the film's window of self-limited growth up to 400 °C, in K (25 for each temperature in it)", "methods_and_checks": ["Our own mean-field simulations of thermal ALD on one face of the film, every 25 °C from 50 to 650 °C, with rate constants from plane-wave DFT: rev-vdW-DF2's structures and vibrations, and each functional's single points. Doses are 10 Pa of the precursor for 2 s and 100 Pa of each co-reactant for 10 s. optB88-vdW is close kin to rev-vdW-DF2, and RPBE has no dispersion, which can give a molecule a false barrier to landing. The model has only the film's own surface and buries free carbon only where a quantity says so, so it can miss the decomposition that ends a real window. It assumes that by-products never return, so that an uphill cycle can run, that a dose of Si or B limits itself, and that just one layer of a compound film can react in a cycle, and mixes freely. It also assumes that H and a co-reactant's own species don't crowd the precursor's, though in DFT's layers they do. Many windows rest on that, so a note gives rev-vdW-DF2's value with shared crowding where it differs. Each cycle has its own list of steps, whose choice can change a carbon-bearing precursor's growth hundreds of times, and decide whether there is any. A full layer can jam, since a step's products need their whole size in it, which can give a false lack of growth. Growth can be very sensitive to those sizes: making one residue 7% smaller cut one cycle's a hundredfold, and giving fragments that differ only in H their own sizes, in place of one, moved some onsets by over 200 K, in several functionals alike. Growth counts as the film's where it's near its composition, the precursor doesn't go on depositing with its residues, and no one foreign solid stays favoured, with over one atom a nm² of its foreign elements on the face, through all the doses (in unlimited growth, the precursor's) of the last cycle, or of most of the last ones where they swing. One usually is after some dose, so a real film may be impure. Growth doesn't count as self-limited where a longer dose of the precursor, or of a co-reactant with Al or Zn, was found to raise the deposit steeply, to several layers. All four functionals put every checked deposition from a halide, a carbonyl or RuO4 too far uphill, by about half of its enthalpy's mean size, so a lack of growth, or etching, may be false even where they agree. This model missed our pass mark against published processes (70% of each outcome right, and temperatures within 50 K, better than guessing their median and 75% in order). So did an earlier version, whose cases guided its changes. It ran at its own doses, on flat faces, and is fitted to no case, but wasn't built blind to any. Growth counted, self-limited or not, at any temperature that the paper tried, unless one foreign solid stayed favoured. The figures are rev-vdW-DF2's. Its new cases are too few for a pass. Of 6 processes that grew the metal, it grew it in 3, but all of those are just old cases with one more dose. In 6 that grew an oxide or a nitride, it grew no metal, but nothing else either. For 7 precursors, its temperatures of decomposition were a mean 219 K from the published ones (42% of the absolute temperature; +162 K with its sign), or 120 K (23%; +40 K) if their carbon can become graphite, against 85 K for guessing their median. Many of the published ones are only upper bounds, and one is disputed. On the old cases, which are no test of the changes, it grew the metal in 19 of the 24 that did (RPBE in 4, and rev-vdW-DF2 in 2 if every adsorbate crowds every other), and wrongly in 3 of the 11 that didn't. It was off by 78 K (16%; +58 K) in 18 lowest reported temperatures of growth, against 47 K for guessing, and by 267 K (50%; +255 K) in 8 of decomposition, or 126 K (24%; +37 K) with graphite, against 86 K. Temperatures outside 50 to 650 °C count as those ends, and without graphite 9 of the 15 precursors didn't decompose below 650 °C. Most of the processes that grew the metal burn the ligands of Ru, Rh or Ir, and none confirms the model's growth from a chloride, or of a silicide or an aluminide. The model also missed our pass mark on published processes for Co, Cu, Ni, Pt, W and four nitrides, with no silicide or aluminide among them. They were listed beforehand, but the model was then changed after runs on closely related cycles, and a few weren't calculated. In rev-vdW-DF2 it grew the metal in 13 of 15 that did (7 if every adsorbate crowds every other, and 4 in RPBE), though two of those were only a Cu precursor's own decomposition. The count stayed at 13 until more of nitrogen's steps were added, which made it 14, but that came after these results had been seen, so the gain is no test. It grew the metal in just 2 of 12 more that had been set aside as poorer tests. It grew a conducting nitride in 2 of 10 that did, and only from 450 °C. Of 28 that gave an oxide, another nitride or nothing, it wrongly grew the conductor in 11 (4 with that crowding), and nothing in 14. With O₂ or O₃ as the only co-reactant, all 12 processes of Co, Cu, Ni and W really gave oxides, but it gave the metal in 7. It was off by a mean 122 K (23% of the absolute temperature; +89 K with its sign) in 11 lowest reported temperatures of growth, most of all on the nitrides, against 79 K for guessing their median. In 11 temperatures of decomposition, many only bounds and none on Cu or Ni, it was off by 264 K (51%; +264 K), or 135 K (26%; +84 K) with graphite, against 66 K. Those figures count as 650 °C the 2 that didn't grow below that, and the 7 that didn't decompose (1 with graphite)."], "members": [{"member": "Pt(CH2CHCH2)2", "note": "Any metal from the precursor by itself grows at this compound face's rates, though it would soon cover the face, so such growth may be false. The precursor's carbon has no sink in the model's main runs, so any that stays shuts the face, and limits the growth by assumption. A lack of deposition by the precursor alone, or a window's upper end, is therefore no sign that it's stable. In the other limit, if its carbon can also become graphite with no barrier, which may be too easy, the precursor alone first goes on depositing at 450 °C in rev-vdW-DF2. Only bare C atoms and chains become graphite, so any other fragments can jam the face, and delay that by over 100 K. ", "rev-vdW-DF2": 0.0, "r²SCAN+rVV10": 0.0, "optB88-vdW": 0.0, "RPBE": 0.0}, {"member": "Pt(CH3)2(CO)2", "note": "Any metal from the precursor by itself grows at this compound face's rates, though it would soon cover the face, so such growth may be false. The precursor's carbon has no sink in the model's main runs, so any that stays shuts the face, and limits the growth by assumption. A lack of deposition by the precursor alone, or a window's upper end, is therefore no sign that it's stable. In the other limit, if its carbon can also become graphite with no barrier, which may be too easy, the precursor alone first goes on depositing at 275 °C in rev-vdW-DF2. Only bare C atoms and chains become graphite, so any other fragments can jam the face, and delay that by over 100 K. Near or below the simulated amounts of Pt*, DFT's layers rebuild the face or react, so their saturation is unsure, and a real face may go on reacting.", "rev-vdW-DF2": 0.0, "r²SCAN+rVV10": 0.0, "optB88-vdW": 0.0, "RPBE": 0.0}, {"member": "Pt(CH3)2(cod)", "note": "Any metal from the precursor by itself grows at this compound face's rates, though it would soon cover the face, so such growth may be false. The precursor's carbon has no sink in the model's main runs, so any that stays shuts the face, and limits the growth by assumption. A lack of deposition by the precursor alone, or a window's upper end, is therefore no sign that it's stable. In the other limit, if its carbon can also become graphite with no barrier, which may be too easy, the precursor alone first goes on depositing at 550 °C in rev-vdW-DF2. Only bare C atoms and chains become graphite, so any other fragments can jam the face, and delay that by over 100 K. Near or below the simulated amounts of Si*, DFT's layers rebuild the face or react, so their saturation is unsure, and a real face may go on reacting.", "rev-vdW-DF2": 0.0, "r²SCAN+rVV10": 0.0, "optB88-vdW": 0.0, "RPBE": 0.0}, {"member": "Pt(CH3)3Cp", "note": "The precursor's carbon has no sink in the model's main runs, so any that stays shuts the face, and limits the growth by assumption. A lack of deposition by the precursor alone, or a window's upper end, is therefore no sign that it's stable. In the other limit, if its carbon can also become graphite with no barrier, which may be too easy, the precursor alone first goes on depositing at 650 °C in rev-vdW-DF2. Only bare C atoms and chains become graphite, so any other fragments can jam the face, and delay that by over 100 K. ", "rev-vdW-DF2": 0.0, "r²SCAN+rVV10": 0.0, "optB88-vdW": 0.0, "RPBE": 0.0}, {"member": "Pt(MeCp)(CH3)3", "note": "Any metal from the precursor by itself grows at this compound face's rates, though it would soon cover the face, so such growth may be false. The precursor's carbon has no sink in the model's main runs, so any that stays shuts the face, and limits the growth by assumption. A lack of deposition by the precursor alone, or a window's upper end, is therefore no sign that it's stable. In the other limit, if its carbon can also become graphite with no barrier, which may be too easy, the precursor alone still stops up to 650 °C in rev-vdW-DF2. Other residues, or fragments that don't reach bare C, can still shut the face, so that is no sign of stability either. Near or below the simulated amounts of Si*, DFT's layers rebuild the face or react, so their saturation is unsure, and a real face may go on reacting.", "rev-vdW-DF2": 0.0, "r²SCAN+rVV10": 0.0, "optB88-vdW": 0.0, "RPBE": 0.0}, {"member": "Pt(PF3)4", "note": "Any metal from the precursor by itself grows at this compound face's rates, though it would soon cover the face, so such growth may be false. Growth counts as self-limited at 525 to 650 °C in rev-vdW-DF2; 500 to 650 °C in r²SCAN+rVV10; 375 to 650 °C in optB88-vdW, though it's unlimited at a lower temperature. Only thresholds tell the two apart, so it may still rise in step with the dose. Near or below the simulated amounts of Pt*, DFT's layers rebuild the face or react, so their saturation is unsure, and a real face may go on reacting.", "rev-vdW-DF2": 0.0, "r²SCAN+rVV10": 0.0, "optB88-vdW": 0.0, "RPBE": 0.0}, {"member": "Pt(acac)2", "note": "The precursor's carbon has no sink in the model's main runs, so any that stays shuts the face, and limits the growth by assumption. A lack of deposition by the precursor alone, or a window's upper end, is therefore no sign that it's stable. In the other limit, if its carbon can also become graphite with no barrier, which may be too easy, the precursor alone still stops up to 650 °C in rev-vdW-DF2. Other residues, or fragments that don't reach bare C, can still shut the face, so that is no sign of stability either. Near or below the simulated amounts of O* and Si*, DFT's layers rebuild the face or react, so their saturation is unsure, and a real face may go on reacting.", "rev-vdW-DF2": 0.0, "r²SCAN+rVV10": 0.0, "optB88-vdW": 0.0, "RPBE": 0.0}, {"member": "PtCl2(CO)2", "note": "At 475 °C in rev-vdW-DF2; 525 °C in r²SCAN+rVV10; 500 °C in optB88-vdW the deposit's ratio of Si to Pt is over an eighth off 1, so some or all of it is another silicide or the metal, though it counts as PtSi. Any metal from the precursor by itself grows at this compound face's rates, though it would soon cover the face, so such growth may be false. The precursor's carbon has no sink in the model's main runs, so any that stays shuts the face, and limits the growth by assumption. A lack of deposition by the precursor alone, or a window's upper end, is therefore no sign that it's stable. In the other limit, if its carbon can also become graphite with no barrier, which may be too easy, the precursor alone first goes on depositing at 450 °C in rev-vdW-DF2. Only bare C atoms and chains become graphite, so any other fragments can jam the face, and delay that by over 100 K. Near or below the simulated amounts of Pt*, DFT's layers rebuild the face or react, so their saturation is unsure, and a real face may go on reacting.", "rev-vdW-DF2": 0.0, "r²SCAN+rVV10": 0.0, "optB88-vdW": 0.0, "RPBE": 0.0}, {"member": "PtF6", "note": "PtF4 or PtF5 leaves as fast as its vapour pressure in the model allows at 50 to 75 °C in rev-vdW-DF2; 150 to 175 °C in r²SCAN+rVV10; 125 °C in optB88-vdW. That rate is an upper bound, and the pressure can be several powers of ten off, so any etching, onset or end of growth there is unsure. Near or below the simulated amounts of Pt* and F*, DFT's layers rebuild the face or react, so their saturation is unsure, and a real face may go on reacting.", "rev-vdW-DF2": 0.0, "r²SCAN+rVV10": 0.0, "optB88-vdW": 0.0, "RPBE": 0.0}], "agreement": {"margin": 25.0, "all methods but RPBE": {"on_each_member's_sign": {"agree": 0, "disagree": 0, "too_close_to_tell": 9}, "on_each_pair's_order": {"agree": 0, "disagree": 0, "too_close_to_tell": 36}}, "all methods": {"on_each_member's_sign": {"agree": 0, "disagree": 0, "too_close_to_tell": 9}, "on_each_pair's_order": {"agree": 0, "disagree": 0, "too_close_to_tell": 36}}, "r²SCAN+rVV10 against rev-vdW-DF2": {"on_each_member's_sign": {"agree": 0, "disagree": 0, "too_close_to_tell": 9}, "on_each_pair's_order": {"agree": 0, "disagree": 0, "too_close_to_tell": 36}, "mean_difference": 0.0, "mean_absolute_difference_as_percent_of_the_mean_size": null, "mean_absolute_difference_in_changes_between_members_as_percent_of_their_mean_size": null}, "optB88-vdW against rev-vdW-DF2": {"on_each_member's_sign": {"agree": 0, "disagree": 0, "too_close_to_tell": 9}, "on_each_pair's_order": {"agree": 0, "disagree": 0, "too_close_to_tell": 36}, "mean_difference": 0.0, "mean_absolute_difference_as_percent_of_the_mean_size": null, "mean_absolute_difference_in_changes_between_members_as_percent_of_their_mean_size": null}, "RPBE against rev-vdW-DF2": {"on_each_member's_sign": {"agree": 0, "disagree": 0, "too_close_to_tell": 9}, "on_each_pair's_order": {"agree": 0, "disagree": 0, "too_close_to_tell": 36}, "mean_difference": 0.0, "mean_absolute_difference_as_percent_of_the_mean_size": null, "mean_absolute_difference_in_changes_between_members_as_percent_of_their_mean_size": null}}}]}